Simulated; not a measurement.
{"film": "amorphous In–Ga–Zn oxide (In:Ga:Zn = 2:1:1)", "defect": "an added N₂ molecule", "series": "N₂ molecules in amorphous In–Ga–Zn oxide (In:Ga:Zn = 2:1:1), from site to site", "method": "Plane-wave PAW DFT in our DFT code, at the one k-point (¼, ¼, ¼) and at the film's own fixed lattice. r²SCAN found the structures, with the middle of a smooth cutoff at 330 eV in the searches and then at 540 eV. HSE06, DD-PBE0 and HISS are single points at those structures, at 510 eV. DD-PBE0 has 1/ε∞ = 0.267 of exact exchange, by the film's calculated ε∞, and HISS is a double range-separated hybrid. An even number of electrons was relaxed without spin, and then tested for a lower magnetic state in r²SCAN, but not in the hybrids. \"HSE06, relaxed\" is no single point, but has each structure converged again in HSE06. At each charge DFT relaxed starting structures about the site. Where a first round of those gave a form of the wanted sort, with an even number of electrons, a learned potential proposed more. The lowest form of that sort was taken, which needn't be the lowest in the cell. Where hops were searched, it then settled, step by step, into any lower minimum that it reaches with its charge kept, either over less than 0.2 eV or, if that minimum is no hop away, by a way no higher than its lowest hop. The film wasn't annealed about it. Only whole, neutral N₂ was searched. The first starts lay within about 3.5 Å of the chosen O, and were followed wherever they relaxed to. No dispersion correction was added, which would lower a molecule's energy in the film. Its turning and rattling are treated as harmonic vibrations, which is crude in a wide void. A formation energy counts from the free molecule at rest. The edges are from a 2×2×2 mesh through Γ. Electrons that spread over more than a quarter of the atoms are the band's, and give no value. Atoms' charges and spins, lengths and harmonic wavenumbers are r²SCAN's, the last with all but the defect's own atoms held. A free energy adds the ideal gases, those atoms' modes and an O₂'s spin states, less the chosen O's three modes for each O of the film that those atoms include or replace, and no other change in the film's vibrations or edges. To see whether the glass itself had relaxed, each of r²SCAN's forms was undone and relaxed, which can miss a gain. A form one hop away wasn't, and may include one. It's the end of a hop that was recorded, and others may end lower. In, Ga and Zn count as bonded to O, F or N within 2.65, 2.35 and 2.5 Å, and to Cl within 0.35 more. Two anions are bonded within 2.1 Å, or 2.3 with Cl. A metal's count of O leaves out an added O₂. Its bond to O is broken or made if it passes that length by 0.15 Å on both sides. Coordinates are in Å from the middle of the defect's anions, or from the O that has most of a lone hole, as are a form's distances to the chosen site and to other forms. The film's change leaves out any atom that is added or taken out, with its bonds.", "film's_making": "The film is modelled by 8 cubic, periodic and stoichiometric cells of 171 atoms, with no surface and no hydrogen of their own. A learned potential cooled each from a melt, at 10 K/ps from 1,900 to 700 K, at no pressure. r²SCAN relaxed the cells to zero pressure, though a cube keeps a shear stress of about 1 GPa, and aged them: it put a vacancy (neutral, and +2) or a proton at each O, or a hydride beside each metal atom, relaxed, undid that and relaxed again, and kept any form that was over 0.04 eV lower with no O–O or metal–metal bond. A wider search can still find lower ones. A sputtered or ALD film isn't made so, and its structure may differ.", "known_errors": "At 30 sites of ten such defects in three compositions, r²SCAN's search was repeated with up to twice the starts and other random shakes. Of their 55 forms, 51 kept their energy within 0.05 eV. The other four differed by 0.3 to 0.5 eV (20 to 35% of r²SCAN's mean gap), two each way, so a search can miss a lower form. In cells four times as large, relaxed again in r²SCAN at the lower cutoff and with no new search, 55 formation energies moved by 0.13 eV, and 39 levels by 0.12 (root mean squares; both about 9% of that gap). Those of charged added O, of two holes and of two trapped electrons moved by up to 0.5. At the same structures, 16 r²SCAN levels differed in VASP by 0.04 eV, and 47 formation energies by 0.08 (root mean squares; 3 and 6% of that gap).", "lab_check": "No energy or level of this defect in an amorphous film was compared with a measurement, so those and their trends with composition are unchecked.", "cell": {"atoms": "In36 Ga18 Zn18 O99", "side_Å": 13.0, "film's_density_g/cm³": 6.1}, "site": "cell 3, site 142, an O that was chosen beside its cell's widest void", "cell's_gap_eV": {"r²SCAN": 1.32, "HSE06": 2.39, "DD-PBE0": 3.25, "HISS": 3.36, "HSE06, relaxed": 2.46}, "charges": [{"charge": "0", "starting_structures": "36", "it_is": "an N₂ molecule", "bonds": ["N–N at 1.096 Å"], "its_anions": [{"atom": "N", "its_metals_(and_how_many_O_each_has)": "none", "Bader_charge_e": -0.09}, {"atom": "N", "its_metals_(and_how_many_O_each_has)": "none", "Bader_charge_e": 0.01}], "from_the_chosen_site_Å": 2.9, "film's_change": {"furthest_move": "O by 1.38 Å", "move_over_0.5_Å": "4 O, 1 Zn and 1 Ga", "bonds_broken": "2 In–O and 2 Zn–O", "bonds_made": "1 In–O and 3 Zn–O"}, "atoms_within_3.5_Å_xyz": "N -0.46 0.26 -0.15; N 0.46 -0.26 0.15; O 0.86 -1.88 -1.91; O 0.05 0.22 2.82; Zn -0.90 -1.07 -2.57; In -1.91 0.59 2.19; O -0.29 0.67 -2.89; O 2.63 0.66 -1.34; O 0.23 2.81 1.27; Ga 1.10 1.67 2.40; Ga 2.59 -1.17 -1.54; O -3.23 -0.09 0.54; Zn 1.42 1.54 -2.54; O 0.33 2.99 -1.49; O 1.14 -2.72 1.77", "its_own_atoms'_wavenumbers_cm⁻¹": [2366, 240, 231, 156, 125, 91], "formation_energy_eV": {"r²SCAN": 1.17, "HSE06": 1.45, "DD-PBE0": 1.4, "HISS": 1.15, "HSE06, relaxed": 1.46}, "to_add_for_a_free_energy_eV": {"against": "1 bar of N₂"}}], "notes": ["At charge 0, this is the form into which it settled while its hops were searched, 0.03 eV under the first search's lowest in r²SCAN."], "note_on_the_runs": "A run of rough relaxations has up to four, with the time of all and the steps of the longest.", "run_times": ["rough r²SCAN relaxations of a search, in our DFT code, 12 runs (171 to 173 atoms): 99 to 1,478 s each on 4 vCPUs (AMD EPYC, Intel Xeon).", "relaxations with a learned potential, and not DFT (173 atoms): 8 s on one shared H100.", "r²SCAN relaxation and single point, in our DFT code, 5 runs (171 to 173 atoms): 215 to 640 s each on 8 vCPUs (AMD EPYC, AMD EPYC 9755, Intel Xeon).", "single points in HSE06, DD-PBE0, HISS, with the search for lower states, in our DFT code, 2 runs (173 atoms): 41 to 43 s each on one H100.", "HSE06 relaxation and single point, in our DFT code, 2 runs (173 atoms): 26 to 51 s each on one H100.", "r²SCAN force constants by finite differences, in our DFT code, 3 runs (171 to 173 atoms): 285 to 1,153 s each on 8 vCPUs (AMD EPYC, Intel Xeon).", "the molecule N₂ in each method, with its modes, in our DFT code (2 atoms): 489 s on 8 vCPUs (Intel Xeon).", "rough r²SCAN relaxations of a search, in our DFT code (171 atoms): 52 s on 8 vCPUs (AMD EPYC).", "single points in HSE06, DD-PBE0, HISS, with the search for lower states, in our DFT code (171 atoms): 40 s on one H200.", "HSE06 relaxation and single point, in our DFT code (171 atoms): 24 s on one H200.", "single points in r²SCAN, HSE06, DD-PBE0, HISS, with the search for lower states, in our DFT code (171 atoms): 134 s on one H200.", "single points in HSE06, with the search for lower states, in our DFT code (171 atoms): 36 s on one H200."]}